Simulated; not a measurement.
{"material": "P6₃/mmc YSF(10-10) on F-43m ZnSe(110)", "family": "junctions of semiconductors and insulators", "design": {"substrate": "ZnSe", "film": "YSF", "fit": 1}, "method": "One abrupt interface between two stoichiometric slabs in vacuum, at 0 K, with the film strained to the substrate. Indices are on the axes of each space group's standard setting. Each crystal was relaxed beforehand in r²SCAN+rVV10 in VASP. The learned potential PET-MAD ranked its faces and endings, and with D3 chose the arrangement, and but for magnetic metals and some other magnets set the film's thinning and inner displacements and each slab's far face, which DFT holds as they are. r²SCAN+rVV10 in our DFT code (PAW, 480 eV, dipole correction) relaxed up to 6 Å on each side of the interface, and the same atoms of each slab alone, for up to three pairs of endings. The values are those of the pair with the highest work of separation less the cost of its two cuts, which is the potential's less what the bare slabs gain in DFT. Band edges are those of the unstrained bulk crystals in HSE06, plus any spin–orbit shift from r²SCAN in VASP, lined up by the atoms' potentials in each slab's middle, and followed to the interface along any field there.", "check_against_measurements": {"summary": "The valence offsets were compared with published measurements on 103 pairs, whatever face was measured, and the conduction offsets on 40, many of them derived from measured gaps. They were 0.91 and 0.93 eV off (root mean square). Half of the valence offsets were within 0.38 eV, but 19 missed by over 1 eV, and the worst by 3.9 eV. Sorted afterwards, those with a face that is said to be made neutral by a partly filled plane, or with a warning of a field, did no better than predicting no change, and those with a gap of over 6 eV were about 1.2 eV off. The work and the dipole are unchecked. About a fifth of the library was added after this comparison: most of its magnets, ordered alloys and semimetals, every crystal of over 24 atoms, and those with Pr, Nd or a noble gas.", "properties": {"valence offset": {"bar": "missed, with a mean error in a change of 0.92 eV, against a bar of 0.35 and 1.76 for predicting no change", "least_change_taken_as_resolved": "0.95 eV"}, "conduction offset": {"bar": "missed, with a mean error in a change of 0.70 eV, against a bar of 0.35 and 1.42 for predicting no change", "least_change_taken_as_resolved": "0.95 eV"}}}, "known_limit": "Our DFT code often warns that a k-mesh, which is shifted off Γ, lacks the crystal's symmetry. For 107 bulk crystals with that warning, the HSE06 gaps were within 0.1 eV of VASP's. Its effect on the slabs is untested.", "warnings": ["Nothing tests how far the two crystals would react in time, or whether this interface could be grown. Other faces, endings or oxygen contents can give very different values."], "caution": "Some of these results are doubtful; see the notes after them.", "substrate": {"formula": "ZnSe", "space_group": "F-43m", "lattice_lengths_A": [5.645, 5.645, 5.645], "face": "(110)", "cells_in_the_ending": 1, "outer_planes_before_relaxing": "ZnSe, ZnSe at 2.0 Å", "on_the_relaxed_bare_face": "each element's outermost atom lies at a depth of 0.0 Å for Se and 0.6 Å for Zn", "hse06_gap_eV": 2.34, "r2scan_rvv10_gap_without_spin_orbit_coupling_eV": 1.87, "spin_orbit_coupling_included": true, "bare_ionisation_energy_eV": 6.18, "bare_electron_affinity_eV": 3.84}, "film": {"formula": "YSF", "space_group": "P6_3/mmc", "lattice_lengths_A": [4.027, 4.027, 16.708], "face": "(10-10)", "cells_in_the_ending": 1, "outer_planes_before_relaxing": "F, YS₂ at 1.2 Å, Y₂F₂ at 2.3 Å", "on_the_relaxed_bare_face": "each element's outermost atom lies at a depth of 0.0 Å for F, 0.8 Å for S and 1.0 Å for Y", "note": "The lattice lengths are the unstrained crystal's, and the bare levels the strained film's.", "hse06_gap_eV": 3.53, "r2scan_rvv10_gap_without_spin_orbit_coupling_eV": 2.94, "spin_orbit_coupling_included": true, "bare_ionisation_energy_eV": 7.06, "bare_electron_affinity_eV": 3.53}, "fit": "1 cell of YSF(10-10) on 3 of ZnSe(110), with [1-210] along [1-10], in 67.6 Å² and 132 atoms; the film is strained by +1.4% and −0.9% in the plane and +0.3% along its normal", "values": {"valence_offset_eV": -0.73, "conduction_offset_eV": 0.46, "work_of_separation_J_per_m2": 0.64, "shortest_distance_across_A": 2.27, "interface_dipole_eV": 0.15, "alignment": "straddling (type I), with the lower conduction edge in ZnSe and the higher valence edge in ZnSe"}, "standard_errors": {}, "definitions": {"valence_offset_eV": "The film's valence edge less the substrate's.", "conduction_offset_eV": "The film's conduction edge less the substrate's.", "work_of_separation_J_per_m2": "The energy to part the interface into two relaxed slabs, with the film still strained.", "shortest_distance_across_A": "The shortest distance between an atom of the substrate and one of the film.", "interface_dipole_eV": "How far joining raises the film's levels against the substrate's, from where a common vacuum level puts them."}, "search": ["the learned potential PET-MAD, with D3's dispersion, relaxed 32 placings, and has a work of separation of 0.66 J/m² for this one", "ZnSe ends, before relaxing and in one cell of its face, in ZnSe, ZnSe at 2.0 Å", "YSF ends, before relaxing and in one cell of its face, in F, YS₂ at 1.2 Å, Y₂F₂ at 2.3 Å"], "other_endings": [], "bonding": "shortest distance across 2.27 Å (S–Zn, the film's atom first); contacts within 1.17 times their covalent radii and 0.7 Å of both atoms' shortest: S–Zn 3.0 per nm² at 2.27–2.33 Å, Y–Se 5.9 per nm² at 3.03–3.59 Å", "structure": {"cell_A": [[3.991, 0.0, 0.0], [0.0, 16.934, 0.0], [0.0, 0.0, 56.0]], "symbols": "Zn Se Zn Se Zn Se Zn Se Zn Se Zn Se Zn Se Zn Se Zn Se Zn Se Zn Se Zn Se Zn Se Zn Se Zn Se Zn Se Zn Se Zn Se Zn Se Zn Se Zn Se Zn Se Zn Se Zn Se Zn Se Zn Se Zn Se Zn Se Zn Se Zn Se F Y S S Y Y F F Y S S F Y S S F Y Y F F Y S S F Y S S F Y Y F F Y S S F Y S S F Y Y F F Y S S F Y S S F Y Y F F Y S S F Y S S F Y Y F F Y S S F", "substrate_atoms": 60, "positions_from_the_learned_potential_A": [[1.99, 3.24, 8.24], [3.99, 4.36, 7.6], [0.0, 16.92, 9.67], [2.0, 1.41, 9.77], [2.0, 2.83, 11.77], [0.0, 4.25, 11.73], [0.0, 0.0, 13.74], [2.0, 1.41, 13.74], [2.0, 2.82, 15.74], [0.0, 4.23, 15.74], [0.0, 0.0, 17.73], [2.0, 1.41, 17.73], [2.0, 2.82, 19.73], [0.0, 4.23, 19.73], [0.0, 0.05, 21.65], [2.0, 1.44, 21.73], [2.0, 2.93, 23.7], [0.0, 4.31, 23.7], [0.01, 16.91, 25.35], [2.0, 1.49, 25.66], [1.99, 8.88, 8.24], [3.99, 10.0, 7.6], [0.0, 5.63, 9.67], [2.0, 7.05, 9.77], [2.0, 8.48, 11.77], [0.0, 9.9, 11.73], [0.0, 5.64, 13.74], [2.0, 7.06, 13.74], [2.0, 8.47, 15.74], [0.0, 9.88, 15.74], [0.0, 5.64, 17.73], [2.0, 7.06, 17.73], [2.0, 8.47, 19.73], [0.0, 9.88, 19.73], [0.0, 5.69, 21.7], [2.0, 7.1, 21.77], [2.0, 8.43, 23.86], [0.0, 9.86, 23.74], [0.0, 5.7, 25.71], [2.0, 7.14, 25.92], [1.99, 14.53, 8.24], [3.99, 15.65, 7.6], [0.0, 11.28, 9.67], [2.0, 12.7, 9.77], [2.0, 14.12, 11.77], [0.0, 15.54, 11.73], [0.0, 11.29, 13.74], [2.0, 12.7, 13.74], [2.0, 14.11, 15.74], [0.0, 15.52, 15.74], [0.0, 11.29, 17.73], [2.0, 12.7, 17.73], [2.0, 14.11, 19.73], [0.0, 15.52, 19.73], [0.0, 11.27, 21.72], [2.0, 12.68, 21.75], [1.99, 14.04, 23.81], [3.99, 15.43, 23.52], [3.99, 11.65, 25.3], [1.99, 12.79, 25.93], [0.0, 10.46, 48.4], [2.0, 10.28, 47.36], [2.0, 13.09, 47.42], [2.0, 7.54, 47.57], [0.0, 14.32, 46.21], [3.99, 6.46, 46.23], [3.99, 1.78, 46.19], [3.99, 9.69, 46.08], [1.99, 1.91, 45.05], [1.99, 16.03, 45.21], [2.0, 4.7, 45.26], [1.99, 10.77, 45.16], [3.99, 10.32, 43.95], [3.99, 13.08, 43.85], [3.99, 7.56, 43.81], [0.0, 2.34, 43.84], [1.99, 14.61, 42.8], [2.0, 6.03, 42.8], [1.99, 1.45, 42.84], [1.99, 10.13, 42.85], [3.99, 1.84, 41.63], [3.99, 16.01, 41.62], [3.99, 4.61, 41.62], [3.99, 10.3, 41.62], [1.99, 10.31, 40.46], [1.99, 13.07, 40.47], [1.99, 7.54, 40.47], [1.99, 1.84, 40.46], [3.99, 14.54, 39.29], [3.99, 6.07, 39.29], [3.99, 1.84, 39.29], [3.99, 10.31, 39.29], [1.99, 1.84, 38.13], [1.99, 16.01, 38.12], [2.0, 4.61, 38.12], [1.99, 10.3, 38.12], [3.99, 10.31, 36.96], [3.99, 13.07, 36.97], [3.99, 7.54, 36.97], [3.99, 1.84, 36.97], [1.99, 14.54, 35.79], [1.99, 6.07, 35.8], [1.99, 1.84, 35.8], [1.99, 10.31, 35.8], [3.99, 1.84, 34.63], [3.99, 16.01, 34.62], [3.99, 4.61, 34.62], [3.99, 10.3, 34.63], [1.99, 10.31, 33.46], [1.99, 13.07, 33.47], [1.99, 7.54, 33.47], [1.99, 1.84, 33.47], [3.99, 14.51, 32.29], [3.99, 6.14, 32.26], [3.99, 2.28, 32.29], [3.99, 9.91, 32.24], [2.0, 1.93, 31.21], [1.99, 16.05, 31.32], [1.99, 4.7, 31.12], [2.0, 10.82, 31.24], [3.99, 10.4, 30.03], [3.99, 13.21, 29.83], [3.99, 7.56, 29.81], [3.99, 1.34, 30.14], [1.99, 14.92, 28.82], [2.0, 5.98, 28.71], [2.0, 2.56, 28.98], [1.99, 10.29, 28.89], [0.0, 1.57, 28.01], [3.98, 15.64, 27.23], [0.0, 4.42, 27.65], [1.99, 0.28, 28.57]], "relaxed_positions_A": [[1.99, 3.24, 8.24], [3.99, 4.36, 7.6], [0.0, 16.92, 9.67], [2.0, 1.41, 9.77], [2.0, 2.83, 11.77], [0.0, 4.25, 11.73], [0.0, 0.0, 13.74], [2.0, 1.41, 13.74], [2.0, 2.82, 15.74], [0.0, 4.23, 15.74], [0.0, 0.0, 17.73], [2.0, 1.41, 17.73], [2.0, 2.82, 19.73], [0.0, 4.23, 19.73], [0.0, 0.06, 21.65], [2.0, 1.45, 21.74], [2.0, 2.94, 23.71], [0.0, 4.32, 23.71], [0.0, 16.91, 25.34], [2.0, 1.48, 25.65], [1.99, 8.88, 8.24], [3.99, 10.0, 7.6], [0.0, 5.63, 9.67], [2.0, 7.05, 9.77], [2.0, 8.48, 11.77], [0.0, 9.9, 11.73], [0.0, 5.64, 13.74], [2.0, 7.06, 13.74], [2.0, 8.47, 15.74], [0.0, 9.88, 15.74], [0.0, 5.64, 17.73], [2.0, 7.06, 17.73], [2.0, 8.47, 19.73], [0.0, 9.88, 19.73], [0.0, 5.69, 21.71], [2.0, 7.1, 21.77], [2.0, 8.43, 23.86], [0.0, 9.85, 23.74], [0.0, 5.71, 25.73], [2.0, 7.16, 25.93], [1.99, 14.53, 8.24], [3.99, 15.65, 7.6], [0.0, 11.28, 9.67], [2.0, 12.7, 9.77], [2.0, 14.12, 11.77], [0.0, 15.54, 11.73], [0.0, 11.29, 13.74], [2.0, 12.7, 13.74], [2.0, 14.11, 15.74], [0.0, 15.52, 15.74], [0.0, 11.29, 17.73], [2.0, 12.7, 17.73], [2.0, 14.11, 19.73], [0.0, 15.52, 19.73], [0.0, 11.27, 21.72], [2.0, 12.67, 21.74], [2.0, 14.03, 23.81], [3.99, 15.42, 23.52], [3.99, 11.65, 25.31], [1.99, 12.79, 25.94], [0.0, 10.46, 48.4], [2.0, 10.29, 47.36], [2.0, 13.1, 47.42], [2.0, 7.54, 47.57], [0.0, 14.32, 46.21], [3.99, 6.46, 46.23], [3.99, 1.78, 46.19], [3.99, 9.69, 46.08], [1.99, 1.92, 45.05], [2.0, 16.03, 45.21], [2.0, 4.71, 45.26], [1.99, 10.77, 45.16], [3.99, 10.33, 43.95], [3.99, 13.09, 43.85], [3.99, 7.56, 43.81], [0.0, 2.34, 43.84], [2.0, 14.62, 42.8], [2.0, 6.03, 42.8], [2.0, 1.45, 42.84], [2.0, 10.13, 42.85], [3.99, 1.84, 41.63], [3.99, 16.01, 41.62], [3.99, 4.61, 41.62], [3.99, 10.31, 41.62], [2.0, 10.31, 40.46], [1.99, 13.08, 40.46], [1.99, 7.54, 40.46], [2.0, 1.84, 40.46], [3.99, 14.54, 39.29], [3.99, 6.08, 39.29], [3.99, 1.84, 39.29], [3.99, 10.31, 39.29], [2.0, 1.84, 38.13], [1.99, 16.01, 38.12], [2.0, 4.61, 38.12], [2.0, 10.31, 38.12], [3.99, 10.31, 36.96], [3.99, 13.08, 36.97], [3.99, 7.54, 36.97], [3.99, 1.84, 36.97], [1.99, 14.54, 35.79], [1.99, 6.08, 35.79], [2.0, 1.84, 35.8], [2.0, 10.31, 35.8], [3.99, 1.84, 34.63], [3.99, 16.01, 34.62], [3.99, 4.61, 34.62], [3.99, 10.31, 34.63], [2.0, 10.31, 33.46], [1.99, 13.08, 33.47], [1.99, 7.54, 33.47], [2.0, 1.84, 33.47], [3.99, 14.51, 32.28], [3.99, 6.15, 32.26], [3.99, 2.27, 32.3], [3.99, 9.93, 32.24], [2.0, 1.93, 31.21], [1.99, 16.06, 31.33], [1.99, 4.7, 31.13], [1.99, 10.81, 31.25], [3.99, 10.41, 30.03], [3.99, 13.23, 29.83], [3.99, 7.56, 29.82], [3.99, 1.34, 30.15], [1.99, 14.93, 28.82], [2.0, 5.98, 28.71], [2.0, 2.54, 29.0], [1.99, 10.29, 28.91], [0.0, 1.56, 28.03], [3.99, 15.63, 27.22], [0.0, 4.42, 27.66], [1.99, 0.28, 28.57]], "largest_force_eV_per_A": 0.014}, "notes_on_the_results": {"warnings": ["In the slab of YSF, the elements' potentials have shifted from the bulk's by amounts that differ by 0.28 eV, and their mean places its edges.", "The joined cell has rearranged, moving an atom of F in YSF by 2.6 Å, and another search could end elsewhere."]}, "run_times": ["structure search with the learned potential PET-MAD and D3 (132 atoms): 321 s on 16 vCPUs (AMD EPYC).", "r²SCAN+rVV10 potentials and edges of a bulk crystal in our DFT code, 2 runs (2 to 12 atoms): 5 to 7 s each on 16 vCPUs (AMD EPYC, Intel Xeon).", "HSE06 band edges of a bulk crystal in our DFT code, 2 runs (2 to 12 atoms): 6 to 9 s each on 16 vCPUs (AMD EPYC).", "r²SCAN+rVV10 relaxation of a slab in our DFT code, 3 runs (60 to 132 atoms): 73 to 339 s each on 16 vCPUs (Intel Xeon).", "r²SCAN+rVV10 single point of a slab in our DFT code, 3 runs (60 to 132 atoms): 74 to 353 s each on 16 vCPUs (Intel Xeon)."]}